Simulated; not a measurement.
{"material": "R-3m CdCN₂(11-20) on P-3m1 PtS₂(0001)", "family": "junctions of semiconductors and insulators", "design": {"substrate": "PtS2", "film": "CdCN2", "fit": 1}, "method": "One abrupt interface between two stoichiometric slabs in vacuum, at 0 K, with the film strained to the substrate. Indices are on the axes of each space group's standard setting. Each crystal was relaxed beforehand in r²SCAN+rVV10 in VASP. The learned potential PET-MAD ranked its faces and endings, and with D3 chose the arrangement, and but for magnetic metals and some other magnets set the film's thinning and inner displacements and each slab's far face, which DFT holds as they are. r²SCAN+rVV10 in our DFT code (PAW, 480 eV, dipole correction) relaxed up to 6 Å on each side of the interface, and the same atoms of each slab alone, for up to three pairs of endings. The values are those of the pair with the highest work of separation less the cost of its two cuts, which is the potential's less what the bare slabs gain in DFT. Band edges are those of the unstrained bulk crystals in HSE06, plus any spin–orbit shift from r²SCAN in VASP, lined up by the atoms' potentials in each slab's middle, and followed to the interface along any field there.", "check_against_measurements": {"summary": "The valence offsets were compared with published measurements on 103 pairs, whatever face was measured, and the conduction offsets on 40, many of them derived from measured gaps. They were 0.91 and 0.93 eV off (root mean square). Half of the valence offsets were within 0.38 eV, but 19 missed by over 1 eV, and the worst by 3.9 eV. Sorted afterwards, those with a face that is said to be made neutral by a partly filled plane, or with a warning of a field, did no better than predicting no change, and those with a gap of over 6 eV were about 1.2 eV off. The work and the dipole are unchecked. About a fifth of the library was added after this comparison: most of its magnets, ordered alloys and semimetals, every crystal of over 24 atoms, and those with Pr, Nd or a noble gas.", "properties": {"valence offset": {"bar": "missed, with a mean error in a change of 0.92 eV, against a bar of 0.35 and 1.76 for predicting no change", "least_change_taken_as_resolved": "0.95 eV"}, "conduction offset": {"bar": "missed, with a mean error in a change of 0.70 eV, against a bar of 0.35 and 1.42 for predicting no change", "least_change_taken_as_resolved": "0.95 eV"}}}, "known_limit": "Our DFT code often warns that a k-mesh, which is shifted off Γ, lacks the crystal's symmetry. For 107 bulk crystals with that warning, the HSE06 gaps were within 0.1 eV of VASP's. Its effect on the slabs is untested.", "warnings": ["Nothing tests how far the two crystals would react in time, or whether this interface could be grown. Other faces, endings or oxygen contents can give very different values."], "substrate": {"formula": "PtS2", "space_group": "P-3m1", "lattice_lengths_A": [3.556, 3.556, 5.094], "face": "(0001)", "cells_in_the_ending": 1, "outer_planes_before_relaxing": "S, Pt at 1.2 Å, S at 2.5 Å", "on_the_relaxed_bare_face": "each element's outermost atom lies at a depth of 0.0 Å for S and 1.2 Å for Pt", "hse06_gap_eV": 1.2, "r2scan_rvv10_gap_without_spin_orbit_coupling_eV": 0.73, "spin_orbit_coupling_included": true, "bare_ionisation_energy_eV": 5.98, "bare_electron_affinity_eV": 4.78}, "film": {"formula": "CdCN2", "space_group": "R-3m", "lattice_lengths_A": [3.533, 3.533, 14.586], "face": "(11-20)", "cells_in_the_ending": 1, "outer_planes_before_relaxing": "CdCN₂, CdCN₂ at 1.8 Å", "on_the_relaxed_bare_face": "each element's outermost atom lies at a depth of 0.0 Å for C, 0.0 Å for N and 0.2 Å for Cd", "note": "The lattice lengths are the unstrained crystal's, and the bare levels the strained film's.", "hse06_gap_eV": 3.6, "r2scan_rvv10_gap_without_spin_orbit_coupling_eV": 2.73, "spin_orbit_coupling_included": true, "bare_ionisation_energy_eV": 5.56, "bare_electron_affinity_eV": 1.96}, "fit": "3 cells of CdCN₂(11-20) on 8 of PtS₂(0001), with [1-100] along [1-100], in 87.6 Å² and 252 atoms; the film is strained by +0.7% and −2.5% in the plane and +1.2% along its normal", "values": {"valence_offset_eV": 0.36, "conduction_offset_eV": 2.76, "work_of_separation_J_per_m2": 0.4, "shortest_distance_across_A": 2.79, "interface_dipole_eV": -0.06, "alignment": "staggered (type II), with the lower conduction edge in PtS₂ and the higher valence edge in CdCN₂"}, "standard_errors": {}, "definitions": {"valence_offset_eV": "The film's valence edge less the substrate's.", "conduction_offset_eV": "The film's conduction edge less the substrate's.", "work_of_separation_J_per_m2": "The energy to part the interface into two relaxed slabs, with the film still strained.", "shortest_distance_across_A": "The shortest distance between an atom of the substrate and one of the film.", "interface_dipole_eV": "How far joining raises the film's levels against the substrate's, from where a common vacuum level puts them."}, "search": ["the learned potential PET-MAD, with D3's dispersion, relaxed 32 placings, and has a work of separation of 0.45 J/m² for this one", "PtS₂ ends, before relaxing and in one cell of its face, in S, Pt at 1.2 Å, S at 2.5 Å", "CdCN₂ ends, before relaxing and in one cell of its face, in CdCN₂, CdCN₂ at 1.8 Å"], "other_endings": [], "bonding": "shortest distance across 2.79 Å (Cd–S, the film's atom first); contacts within 1.17 times their covalent radii and 0.7 Å of both atoms' shortest: Cd–S 1.1 per nm² at 2.79 Å", "structure": {"cell_A": [[0.0, 6.159, 0.0], [-14.224, 0.0, 0.0], [0.0, 0.0, 57.6]], "symbols": "S Pt S S Pt S S Pt S S Pt S S Pt S S Pt S S Pt S S Pt S S Pt S S Pt S S Pt S S Pt S S Pt S S Pt S S Pt S S Pt S S Pt S S Pt S S Pt S S Pt S S Pt S S Pt S S Pt S S Pt S S Pt S S Pt S S Pt S S Pt S S Pt S S Pt S S Pt S S Pt S S Pt S S Pt S S Pt S S Pt S S Pt S S Pt S S Pt S S Pt S Cd C N N Cd C N N Cd C N N Cd C N N Cd C N N Cd C N N Cd C N N Cd C N N Cd C N N Cd C N N Cd C N N Cd C N N Cd C N N Cd C N N Cd C N N Cd C N N Cd C N N Cd C N N Cd C N N Cd C N N Cd C N N Cd C N N Cd C N N Cd C N N Cd C N N Cd C N N Cd C N N Cd C N N Cd C N N Cd C N N Cd C N N Cd C N N Cd C N N", "substrate_atoms": 120, "positions_from_the_learned_potential_A": [[-8.89, 1.02, 7.14], [-10.67, 6.15, 8.37], [-10.67, 2.05, 9.59], [-8.89, 1.03, 12.22], [-10.67, -0.0, 13.44], [-10.67, 2.05, 14.67], [-8.89, 1.03, 17.31], [-10.67, -0.0, 18.54], [-10.67, 2.05, 19.76], [-8.89, 1.03, 22.41], [-10.67, -0.0, 23.63], [-10.67, 2.05, 24.86], [-8.87, 1.0, 27.52], [-10.67, 6.15, 28.74], [-10.66, 2.04, 29.96], [-10.67, 4.1, 7.14], [-12.45, 3.07, 8.37], [-12.45, 5.13, 9.59], [-10.67, 4.11, 12.22], [-12.45, 3.08, 13.44], [-12.45, 5.13, 14.67], [-10.67, 4.11, 17.31], [-12.45, 3.08, 18.54], [-12.45, 5.13, 19.76], [-10.67, 4.11, 22.41], [-12.45, 3.08, 23.63], [-12.45, 5.13, 24.86], [-10.68, 4.1, 27.52], [-12.45, 3.09, 28.77], [-12.46, 5.17, 29.96], [-5.34, 1.02, 7.14], [-7.12, 6.15, 8.37], [-7.12, 2.05, 9.59], [-5.33, 1.03, 12.22], [-7.11, -0.0, 13.44], [-7.11, 2.05, 14.67], [-5.33, 1.03, 17.31], [-7.11, -0.0, 18.54], [-7.11, 2.05, 19.76], [-5.33, 1.03, 22.41], [-7.11, -0.0, 23.63], [-7.11, 2.05, 24.86], [-5.34, 1.01, 27.51], [-7.12, 6.14, 28.75], [-7.11, 2.07, 29.97], [-7.12, 4.1, 7.14], [-8.89, 3.07, 8.37], [-8.89, 5.13, 9.59], [-7.11, 4.11, 12.22], [-8.89, 3.08, 13.44], [-8.89, 5.13, 14.67], [-7.11, 4.11, 17.31], [-8.89, 3.08, 18.54], [-8.89, 5.13, 19.76], [-7.11, 4.11, 22.41], [-8.89, 3.08, 23.63], [-8.89, 5.13, 24.86], [-7.13, 4.11, 27.51], [-8.88, 3.07, 28.73], [-8.89, 5.1, 29.95], [-1.78, 1.02, 7.14], [-3.56, 6.15, 8.37], [-3.56, 2.05, 9.59], [-1.78, 1.03, 12.22], [-3.56, -0.0, 13.44], [-3.56, 2.05, 14.67], [-1.78, 1.03, 17.31], [-3.56, -0.0, 18.54], [-3.56, 2.05, 19.76], [-1.78, 1.03, 22.41], [-3.56, -0.0, 23.63], [-3.56, 2.05, 24.86], [-1.78, 1.05, 27.51], [-3.55, 0.0, 28.72], [-3.57, 2.07, 29.9], [-3.56, 4.1, 7.14], [-5.34, 3.07, 8.37], [-5.34, 5.13, 9.59], [-3.56, 4.11, 12.22], [-5.33, 3.08, 13.44], [-5.33, 5.13, 14.67], [-3.56, 4.11, 17.31], [-5.33, 3.08, 18.54], [-5.33, 5.13, 19.76], [-3.56, 4.11, 22.41], [-5.33, 3.08, 23.63], [-5.33, 5.13, 24.86], [-3.54, 4.1, 27.5], [-5.34, 3.07, 28.7], [-5.32, 5.1, 29.97], [-12.45, 1.02, 7.14], [-0.0, 6.15, 8.37], [-0.0, 2.05, 9.59], [-12.45, 1.03, 12.22], [0.0, 0.0, 13.44], [-0.0, 2.05, 14.67], [-12.45, 1.03, 17.31], [0.0, 0.0, 18.54], [-0.0, 2.05, 19.76], [-12.45, 1.03, 22.41], [0.0, 0.0, 23.63], [-0.0, 2.05, 24.86], [-12.45, 1.04, 27.53], [-14.22, 0.02, 28.73], [-0.01, 2.05, 29.99], [-0.0, 4.1, 7.14], [-1.78, 3.07, 8.37], [-1.78, 5.13, 9.59], [-0.0, 4.11, 12.22], [-1.78, 3.08, 13.44], [-1.78, 5.13, 14.67], [-0.0, 4.11, 17.31], [-1.78, 3.08, 18.54], [-1.78, 5.13, 19.76], [-0.0, 4.11, 22.41], [-1.78, 3.08, 23.63], [-1.78, 5.13, 24.86], [-14.2, 4.11, 27.53], [-1.77, 3.08, 28.74], [-1.78, 5.16, 29.96], [-5.94, 3.96, 50.23], [-3.56, 1.91, 50.46], [-4.77, 2.15, 50.44], [-2.36, 1.67, 50.46], [-5.95, 0.88, 48.79], [-3.58, 4.99, 48.59], [-4.8, 5.09, 48.57], [-2.36, 4.89, 48.59], [-5.96, 3.96, 46.83], [-3.59, 1.91, 46.89], [-4.81, 1.93, 46.89], [-2.36, 1.89, 46.91], [-5.96, 0.88, 45.1], [-3.59, 4.99, 45.1], [-4.82, 5.02, 45.1], [-2.37, 4.96, 45.1], [-5.96, 3.96, 43.31], [-3.59, 1.91, 43.31], [-4.82, 1.94, 43.31], [-2.37, 1.88, 43.32], [-5.96, 0.88, 41.52], [-3.59, 4.99, 41.53], [-4.82, 5.02, 41.52], [-2.37, 4.96, 41.53], [-5.96, 3.96, 39.74], [-3.59, 1.91, 39.74], [-4.82, 1.94, 39.74], [-2.37, 1.88, 39.74], [-5.96, 0.88, 37.95], [-3.59, 4.99, 37.95], [-4.82, 5.02, 37.95], [-2.37, 4.96, 37.95], [-5.96, 3.97, 36.17], [-3.59, 1.91, 36.19], [-4.81, 1.93, 36.2], [-2.36, 1.88, 36.18], [-5.95, 0.9, 34.33], [-3.58, 4.98, 34.44], [-4.8, 5.06, 34.46], [-2.36, 4.9, 34.43], [-1.23, 5.97, 32.65], [-3.57, 1.91, 32.76], [-4.77, 2.15, 32.78], [-2.37, 1.67, 32.72], [-10.68, 1.91, 50.23], [-8.3, 6.02, 50.46], [-9.51, 0.1, 50.44], [-7.1, 5.77, 50.46], [-10.69, 4.99, 48.79], [-8.32, 2.94, 48.59], [-9.54, 3.04, 48.57], [-7.1, 2.83, 48.59], [-10.7, 1.91, 46.83], [-8.33, 6.01, 46.89], [-9.56, 6.04, 46.89], [-7.1, 5.99, 46.91], [-10.71, 4.99, 45.1], [-8.34, 2.93, 45.1], [-9.56, 2.96, 45.1], [-7.11, 2.9, 45.1], [-10.71, 1.91, 43.31], [-8.34, 6.01, 43.31], [-9.56, 6.04, 43.31], [-7.11, 5.98, 43.32], [-10.71, 4.99, 41.52], [-8.34, 2.93, 41.53], [-9.56, 2.96, 41.52], [-7.11, 2.9, 41.53], [-10.71, 1.91, 39.74], [-8.34, 6.01, 39.74], [-9.56, 6.04, 39.74], [-7.11, 5.98, 39.74], [-10.71, 4.99, 37.95], [-8.34, 2.93, 37.95], [-9.56, 2.96, 37.95], [-7.11, 2.9, 37.95], [-10.7, 1.91, 36.18], [-8.33, 6.02, 36.19], [-9.56, 6.03, 36.21], [-7.11, 6.01, 36.17], [-10.69, 5.0, 34.34], [-8.32, 2.95, 34.44], [-9.54, 3.0, 34.46], [-7.1, 2.91, 34.41], [-5.92, 4.0, 32.67], [-8.29, 6.04, 32.75], [-9.5, 0.08, 32.81], [-7.08, 5.85, 32.7], [-1.2, 6.02, 50.23], [-13.05, 3.96, 50.46], [-0.02, 4.21, 50.44], [-11.84, 3.72, 50.46], [-1.2, 2.94, 48.79], [-13.06, 0.88, 48.59], [-0.05, 0.98, 48.57], [-11.85, 0.78, 48.59], [-1.22, 6.01, 46.83], [-13.07, 3.96, 46.89], [-0.07, 3.98, 46.89], [-11.85, 3.94, 46.91], [-1.22, 2.93, 45.1], [-13.08, 0.88, 45.1], [-0.08, 0.91, 45.1], [-11.86, 0.85, 45.1], [-1.22, 6.01, 43.31], [-13.08, 3.96, 43.31], [-0.08, 3.99, 43.31], [-11.86, 3.93, 43.32], [-1.22, 2.93, 41.52], [-13.08, 0.88, 41.53], [-0.08, 0.91, 41.52], [-11.86, 0.85, 41.53], [-1.22, 6.01, 39.74], [-13.08, 3.96, 39.74], [-0.08, 3.99, 39.74], [-11.86, 3.93, 39.74], [-1.22, 2.93, 37.95], [-13.08, 0.88, 37.95], [-0.08, 0.91, 37.95], [-11.86, 0.85, 37.95], [-1.22, 6.0, 36.17], [-13.08, 3.96, 36.19], [-0.08, 3.96, 36.18], [-11.85, 3.95, 36.19], [-1.2, 2.91, 34.3], [-13.07, 0.87, 34.42], [-0.07, 0.89, 34.42], [-11.85, 0.85, 34.43], [-10.67, 1.92, 32.7], [-13.06, 3.95, 32.72], [-0.05, 4.12, 32.69], [-11.85, 3.78, 32.76]], "relaxed_positions_A": [[-8.89, 1.02, 7.14], [-10.67, 6.15, 8.37], [-10.67, 2.05, 9.59], [-8.89, 1.03, 12.22], [-10.67, 0.0, 13.44], [-10.67, 2.05, 14.67], [-8.89, 1.03, 17.31], [-10.67, 0.0, 18.54], [-10.67, 2.05, 19.76], [-8.89, 1.03, 22.41], [-10.67, 0.0, 23.63], [-10.67, 2.05, 24.86], [-8.88, 1.0, 27.51], [-10.67, 6.15, 28.73], [-10.66, 2.04, 29.96], [-10.67, 4.1, 7.14], [-12.45, 3.07, 8.37], [-12.45, 5.13, 9.59], [-10.67, 4.11, 12.22], [-12.45, 3.08, 13.44], [-12.45, 5.13, 14.67], [-10.67, 4.11, 17.31], [-12.45, 3.08, 18.54], [-12.45, 5.13, 19.76], [-10.67, 4.11, 22.41], [-12.45, 3.08, 23.63], [-12.45, 5.13, 24.86], [-10.68, 4.1, 27.52], [-12.45, 3.09, 28.76], [-12.46, 5.17, 29.97], [-5.34, 1.02, 7.14], [-7.12, 6.15, 8.37], [-7.12, 2.05, 9.59], [-5.33, 1.03, 12.22], [-7.11, 0.0, 13.44], [-7.11, 2.05, 14.67], [-5.33, 1.03, 17.31], [-7.11, 0.0, 18.54], [-7.11, 2.05, 19.76], [-5.33, 1.03, 22.41], [-7.11, 0.0, 23.63], [-7.11, 2.05, 24.86], [-5.35, 1.01, 27.49], [-7.12, 6.15, 28.74], [-7.11, 2.07, 29.97], [-7.12, 4.1, 7.14], [-8.89, 3.07, 8.37], [-8.89, 5.13, 9.59], [-7.11, 4.11, 12.22], [-8.89, 3.08, 13.44], [-8.89, 5.13, 14.67], [-7.11, 4.11, 17.31], [-8.89, 3.08, 18.54], [-8.89, 5.13, 19.76], [-7.11, 4.11, 22.41], [-8.89, 3.08, 23.63], [-8.89, 5.13, 24.86], [-7.14, 4.12, 27.5], [-8.89, 3.08, 28.71], [-8.9, 5.1, 29.95], [-1.78, 1.02, 7.14], [-3.56, 6.15, 8.37], [-3.56, 2.05, 9.59], [-1.78, 1.03, 12.22], [-3.56, 0.0, 13.44], [-3.56, 2.05, 14.67], [-1.78, 1.03, 17.31], [-3.56, 0.0, 18.54], [-3.56, 2.05, 19.76], [-1.78, 1.03, 22.41], [-3.56, 0.0, 23.63], [-3.56, 2.05, 24.86], [-1.78, 1.05, 27.5], [-3.56, 0.01, 28.7], [-3.57, 2.06, 29.9], [-3.56, 4.1, 7.14], [-5.34, 3.07, 8.37], [-5.34, 5.13, 9.59], [-3.56, 4.11, 12.22], [-5.33, 3.08, 13.44], [-5.33, 5.13, 14.67], [-3.56, 4.11, 17.31], [-5.33, 3.08, 18.54], [-5.33, 5.13, 19.76], [-3.56, 4.11, 22.41], [-5.33, 3.08, 23.63], [-5.33, 5.13, 24.86], [-3.54, 4.1, 27.49], [-5.33, 3.07, 28.69], [-5.32, 5.11, 29.96], [-12.45, 1.02, 7.14], [-0.0, 6.15, 8.37], [-0.0, 2.05, 9.59], [-12.45, 1.03, 12.22], [0.0, 0.0, 13.44], [0.0, 2.05, 14.67], [-12.45, 1.03, 17.31], [0.0, 0.0, 18.54], [0.0, 2.05, 19.76], [-12.45, 1.03, 22.41], [0.0, 0.0, 23.63], [0.0, 2.05, 24.86], [-12.45, 1.04, 27.53], [-14.22, 0.02, 28.72], [-0.01, 2.05, 29.99], [-0.0, 4.1, 7.14], [-1.78, 3.07, 8.37], [-1.78, 5.13, 9.59], [0.0, 4.11, 12.22], [-1.78, 3.08, 13.44], [-1.78, 5.13, 14.67], [0.0, 4.11, 17.31], [-1.78, 3.08, 18.54], [-1.78, 5.13, 19.76], [0.0, 4.11, 22.41], [-1.78, 3.08, 23.63], [-1.78, 5.13, 24.86], [-14.2, 4.11, 27.52], [-1.78, 3.08, 28.73], [-1.79, 5.16, 29.96], [-5.92, 3.97, 50.26], [-3.55, 1.91, 50.49], [-4.75, 2.15, 50.46], [-2.34, 1.67, 50.49], [-5.93, 0.88, 48.81], [-3.56, 4.99, 48.62], [-4.78, 5.09, 48.59], [-2.34, 4.89, 48.62], [-5.94, 3.96, 46.86], [-3.57, 1.91, 46.92], [-4.8, 1.93, 46.91], [-2.34, 1.89, 46.93], [-5.95, 0.88, 45.12], [-3.58, 4.99, 45.13], [-4.8, 5.02, 45.12], [-2.35, 4.96, 45.13], [-5.95, 3.96, 43.34], [-3.58, 1.91, 43.34], [-4.8, 1.94, 43.34], [-2.35, 1.88, 43.34], [-5.95, 0.88, 41.55], [-3.58, 4.99, 41.55], [-4.8, 5.02, 41.55], [-2.35, 4.96, 41.55], [-5.95, 3.96, 39.76], [-3.58, 1.91, 39.76], [-4.8, 1.94, 39.76], [-2.35, 1.88, 39.77], [-5.95, 0.88, 37.98], [-3.58, 4.99, 37.98], [-4.8, 5.02, 37.97], [-2.35, 4.96, 37.98], [-5.95, 3.97, 36.22], [-3.57, 1.9, 36.2], [-4.8, 1.92, 36.2], [-2.35, 1.89, 36.19], [-5.95, 0.9, 34.37], [-3.57, 4.98, 34.45], [-4.79, 5.04, 34.46], [-2.35, 4.92, 34.44], [-1.23, 5.97, 32.72], [-3.58, 1.9, 32.75], [-4.78, 2.13, 32.75], [-2.37, 1.67, 32.74], [-10.66, 1.91, 50.26], [-8.29, 6.02, 50.49], [-9.49, 0.1, 50.46], [-7.08, 5.77, 50.49], [-10.67, 4.99, 48.81], [-8.3, 2.94, 48.62], [-9.52, 3.04, 48.59], [-7.09, 2.84, 48.62], [-10.68, 1.91, 46.86], [-8.31, 6.01, 46.92], [-9.54, 6.04, 46.91], [-7.09, 5.99, 46.93], [-10.69, 4.99, 45.12], [-8.32, 2.93, 45.13], [-9.54, 2.96, 45.12], [-7.1, 2.91, 45.13], [-10.69, 1.91, 43.34], [-8.32, 6.01, 43.34], [-9.54, 6.04, 43.34], [-7.1, 5.99, 43.34], [-10.69, 4.99, 41.55], [-8.32, 2.93, 41.55], [-9.54, 2.96, 41.55], [-7.1, 2.91, 41.55], [-10.69, 1.91, 39.76], [-8.32, 6.01, 39.76], [-9.54, 6.04, 39.76], [-7.1, 5.99, 39.77], [-10.69, 4.99, 37.98], [-8.32, 2.93, 37.98], [-9.54, 2.96, 37.97], [-7.1, 2.91, 37.98], [-10.69, 1.91, 36.22], [-8.32, 6.02, 36.2], [-9.55, 6.03, 36.2], [-7.09, 6.02, 36.19], [-10.69, 5.0, 34.37], [-8.31, 2.95, 34.45], [-9.54, 2.99, 34.46], [-7.09, 2.92, 34.44], [-5.93, 3.99, 32.73], [-8.3, 6.04, 32.74], [-9.51, 0.09, 32.77], [-7.09, 5.84, 32.71], [-1.18, 6.02, 50.26], [-13.03, 3.96, 50.49], [-0.01, 4.21, 50.46], [-11.82, 3.72, 50.49], [-1.19, 2.94, 48.81], [-13.04, 0.88, 48.62], [-0.04, 0.98, 48.59], [-11.83, 0.78, 48.62], [-1.2, 6.01, 46.86], [-13.05, 3.96, 46.92], [-0.05, 3.98, 46.91], [-11.83, 3.94, 46.93], [-1.21, 2.93, 45.12], [-13.06, 0.88, 45.13], [-0.06, 0.91, 45.12], [-11.84, 0.85, 45.13], [-1.21, 6.01, 43.34], [-13.06, 3.96, 43.34], [-0.06, 3.99, 43.34], [-11.84, 3.93, 43.34], [-1.21, 2.93, 41.55], [-13.06, 0.88, 41.55], [-0.06, 0.91, 41.55], [-11.84, 0.85, 41.55], [-1.21, 6.01, 39.76], [-13.06, 3.96, 39.76], [-0.06, 3.99, 39.76], [-11.84, 3.93, 39.77], [-1.21, 2.93, 37.98], [-13.06, 0.88, 37.98], [-0.06, 0.91, 37.97], [-11.84, 0.85, 37.98], [-1.21, 6.0, 36.22], [-13.06, 3.96, 36.19], [-0.06, 3.95, 36.17], [-11.84, 3.96, 36.2], [-1.2, 2.91, 34.35], [-13.06, 0.87, 34.44], [-0.06, 0.88, 34.43], [-11.84, 0.86, 34.45], [-10.68, 1.93, 32.75], [-13.07, 3.95, 32.7], [-0.06, 4.12, 32.65], [-11.85, 3.78, 32.75]], "largest_force_eV_per_A": 0.012}, "run_times": ["structure search with the learned potential PET-MAD and D3 (252 atoms): 654 s on 16 vCPUs (AMD EPYC).", "r²SCAN+rVV10 potentials and edges of a bulk crystal in our DFT code, 2 runs (3 to 4 atoms): 4 s each on 16 vCPUs (AMD EPYC).", "HSE06 band edges of a bulk crystal in our DFT code, 2 runs (3 to 4 atoms): 6 s each on 16 vCPUs (AMD EPYC, Intel Xeon).", "r²SCAN+rVV10 relaxation of a slab in our DFT code, 3 runs (120 to 252 atoms): 88 to 1,732 s each on 16 vCPUs (AMD EPYC, Intel Xeon).", "r²SCAN+rVV10 single point of a slab in our DFT code, 3 runs (120 to 252 atoms): 82 to 1,109 s each on 16 vCPUs (AMD EPYC, Intel Xeon)."]}